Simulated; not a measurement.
{"film": "amorphous In–Zn oxide (In:Zn = 2:1)", "defect": "one added O", "series": "Added O atoms in amorphous In–Zn oxide (In:Zn = 2:1), from site to site", "method": "Plane-wave PAW DFT in our DFT code, at the one k-point (¼, ¼, ¼) and at the film's own fixed lattice. r²SCAN found the structures, with the middle of a smooth cutoff at 330 eV in the searches and then at 540 eV. HSE06, DD-PBE0 and HISS are single points at those structures, at 510 eV. DD-PBE0 has 1/ε∞ = 0.246 of exact exchange, by the film's calculated ε∞, and HISS is a double range-separated hybrid. An even number of electrons was relaxed without spin, and then tested for a lower magnetic state in r²SCAN, but in the hybrids only at a peroxide's saddles with a narrow gap. \"HSE06, relaxed\" is no single point, but has each structure converged again in HSE06. At each charge DFT relaxed starting structures about the site. Where a first round of those gave a form of the wanted sort, with an even number of electrons, a learned potential proposed more. The lowest form of that sort was taken, which needn't be the lowest in the cell. Where hops were searched, it then settled, step by step, into any lower minimum that it reaches with its charge kept, either over less than 0.2 eV or, if that minimum is no hop away, by a way no higher than its lowest hop. The film wasn't annealed about it. At −2 the added O is an oxide ion like the rest, and is taken to be the one that is left over when all O are matched to the perfect film's sites by the least movement. At 0 two O are bonded, as a peroxide. The first starts lay within about 3.5 Å of the chosen O, and were followed wherever they relaxed to. The charge −1, which has one hole within 4.2 Å of the added O, was searched from their forms. A single hole counts as trapped if two atoms have at least 0.45 of its spin in r²SCAN, by Hirshfeld's moments. r²SCAN tends to spread a hole, and to distort the film too little about it. It may find none where a hybrid would, and the hybrids' single points may bind one too weakly. That, or a missed form, would make the correlation energy U too low. So a hole was also relaxed in HSE06 directly, with the metals pushed back from one O near the defect, and the spin set there. It began from r²SCAN's lowest minimum, or from the form with no hole, and r²SCAN's starts may include its result. In \"HSE06, relaxed\", levels and comparisons between sites take the lower of the two forms, unless that hole went over 4.2 Å away. Where it's over 0.1 eV the lower, those comparisons leave out the other methods' values that involve this charge, as a film's means always do. They leave out those values in every method where HSE06's hole didn't stay at the defect, and r²SCAN's lies over 0.2 eV above one that spread or went elsewhere. A hop moves the defect by over 1.5 Å, or changes which anions are bonded to each other. It keeps its charge all the way, and in r²SCAN has a barrier back of at least 0.15 eV. Ways on which the charge leaves for a band weren't aimed at, and don't count. An oxide ion often moves by pushing on the next, so any O within 3 Å of it may make that move. But where the spare's own place moves no more than 1.5 Å, it's called a rearrangement, and isn't ranked among the ion's hops. A peroxide's paths were searched without spin, so a lower one on which its two holes part would be missed. A hop's barrier is r²SCAN's highest saddle over the start, with no zero-point energy or correction for images. Where it has several, those within 0.1 eV of that one were tested too, and some lower ones, as where its prefactor is large. So was every saddle at which a peroxide's bond is over 1.6 Å long, or shared with a third O, as the hybrids raise those. Its rate adds the waiting time over any of them that lengthens the wait by a quarter or more in some method. An untested one may still be the slowest. A rate is along that one way, and counts no time in any minimum but the start. A hop's end may fall further. A single hop may be undone, so these aren't the activation energies of diffusion. Climbing-image nudged elastic bands (NEBs) ran towards the likeliest neighbouring minima. A saddle was sought at each hump, and any that converged was relaxed down both sides, until saddles, or NEBs with no hump, joined the two ends, or a few rounds had run. The lowest hops found are given, with each sort of end in turn. Rates are from harmonic transition-state theory with quantum modes and no thermal expansion, times Skodje and Truhlar's tunnelling factor for a parabolic barrier. A prefactor is one saddle's rate divided by exp(−barrier/kT), so it includes the zero-point energy, which the barrier leaves out. Every method's rate has r²SCAN's prefactor, in which any other mode within 15 cm⁻¹ of zero counts as 15. The modes are the whole cell's, at the lower cutoff. Structures and charges are r²SCAN's. A way that was still unjoined after a few rounds of NEBs was dropped, unless those put it under every joined hop, in which case more were run. In, Ga and Zn count as bonded to O, F or N within 2.65, 2.35 and 2.5 Å, and to Cl within 0.35 more. Two anions are bonded within 2.1 Å, or 2.3 with Cl. A metal's count of O leaves out an added O₂. Its bond to O is broken or made if it passes that length by 0.15 Å on both sides.", "film's_making": "The film is modelled by 8 cubic, periodic and stoichiometric cells of 168 atoms, with no surface and no hydrogen of their own. A learned potential cooled each from a melt, at 30 K/ps from 1,900 to 700 K, at no pressure. Most compositions were cooled more slowly, but those like this one then tend to crystallise. r²SCAN relaxed the cells to zero pressure, though a cube keeps a shear stress of about 1 GPa, and aged them: it put a vacancy (neutral, and +2) or a proton at each O, or a hydride beside each metal atom, relaxed, undid that and relaxed again, and kept any form that was over 0.04 eV lower with no O–O or metal–metal bond. A wider search can still find lower ones. A sputtered or ALD film isn't made so, and its structure may differ.", "known_errors": "At 14 sites of seven such defects in two compositions, r²SCAN's search was repeated with about twice the starts and paths. Two, of F and Cl in an O's place, found lower starts and hadn't ended. Of the others' 14 lowest barriers, eight stayed within 0.05 eV, and six fell, by 3 to 23%, so a lower hop is often missed. Converged again in cells four times as large, in r²SCAN at the lower cutoff, 13 barriers moved by 0.06 eV (root mean square; 4% of their mean), and one of them by about 20%. Another, which moves 26 atoms, didn't converge there. At the same structures, 94 r²SCAN barriers, none of them O₂'s, differed in VASP by 0.05 eV (root mean square; 4% of their mean), and the oxide ion's by 9%. Against the RPA at the same structures, 131 barriers of F, Cl, N₂ and the oxide ion differed by 8% in r²SCAN, 4% in HSE06, 5% in DD-PBE0 and 14% in HISS (root mean squares, over their mean of 1.3 eV). But 31 of a peroxide were on average 5% under the RPA's in r²SCAN, and 28% over it in HSE06, 33% in DD-PBE0 and 55% in HISS. These defects' prefactors weren't tested, and nor was the harmonic approximation.", "lab_check": "We know of no measured barrier or rate that is surely this defect's, so these values are unchecked.", "cell": {"atoms": "In48 Zn24 O96", "side_Å": 13.01, "film's_density_g/cm³": 6.48}, "site": "cell 7, site 121, an O that was chosen at random, apart from its cell's others", "charges": [{"charge": "−2", "start": {"it_is": "an oxide ion", "its_anions": [{"atom": "O", "its_metals_(and_how_many_O_each_has)": "Zn at 1.90 Å (4 O), Zn at 1.98 Å (4 O), In at 2.19 Å (5 O), In at 2.25 Å (6 O)", "Bader_charge_e": -1.28}]}, "other_charges'_lowest_forms,_with_electrons_at_the_conduction_edge": {"0": {"away_Å": 4.3, "over_this_start,_with_that_move_but_no_barrier_eV": {"r²SCAN": 0.84, "HSE06": 1.16, "DD-PBE0": 1.73, "HISS": 2.13, "HSE06, relaxed": 1.22}}, "−1": {"away_Å": 0.3, "over_this_start,_with_that_move_but_no_barrier_eV": {"r²SCAN": 0.77, "HSE06": 1.36, "DD-PBE0": 1.65, "HISS": 2.05, "HSE06, relaxed": 1.26}}}, "search": "43 relaxations at neighbouring places, 42 NEBs and 33 saddles, some of which may be the same", "hops": [{"hop": "the spare oxide ion moves on", "the_spare's_place_moves,_whichever_O_takes_it,_by_Å": 7.48, "saddles_on_the_way": 2, "film's_change": {"furthest_move": "O by 1.98 Å", "move_over_0.5_Å": "9 O, 2 Zn and 3 In", "bonds_broken": "6 In–O and 4 Zn–O", "bonds_made": "6 In–O and 6 Zn–O"}, "saddle": {"its_unstable_mode_moves_most": "O", "moving_O's_metals": "Zn at 1.93 Å (4 O), In at 2.09 Å (5 O), In at 2.33 Å (6 O), In at 2.61 Å (6 O)", "atoms_within_3.5_Å_of_the_moving_O_xyz": "O 0.00 0.00 0.00; Zn 1.45 0.78 1.00; In -0.22 -1.76 1.11; In -0.24 1.83 -1.42; In -1.27 -1.04 -2.03; O 0.69 0.08 -2.54; O 1.41 2.30 -0.27; O -1.77 -0.61 2.03; In 2.13 -1.07 -1.45; O 1.26 -2.62 -0.32; O -2.51 -1.73 -0.52; O 3.11 0.12 -0.05; O -1.95 2.49 -0.20; In -2.11 1.47 1.86; O -1.84 0.97 -2.55; O 1.73 -1.84 2.21", "imaginary_wavenumber_cm⁻¹": 48}, "end": {"it_is": "an oxide ion", "its_anions": [{"atom": "O", "its_metals_(and_how_many_O_each_has)": "Zn at 2.00 Å (5 O), In at 2.08 Å (5 O), In at 2.10 Å (6 O)", "Bader_charge_e": -1.29}]}, "end_over_the_start_eV": {"r²SCAN": 0.29, "HSE06": 0.2, "DD-PBE0": 0.2, "HISS": 0.19, "HSE06, relaxed": 0.21}, "barrier_eV": {"r²SCAN": 0.84, "HSE06": 0.91, "DD-PBE0": 0.9, "HISS": 1.09, "HSE06, relaxed": 0.89}, "barrier's_range_across_methods": {"eV": 0.25, "percent_of_their_mean": 27}, "zero-point_change_eV": -0.07, "rates": {"100 °C": {"prefactor_THz": 91.0, "log10_of_the_rate_per_second": {"r²SCAN": 2.7, "HSE06": 1.7, "DD-PBE0": 1.8, "HISS": -0.7, "HSE06, relaxed": 1.9}, "range_in_decades": 3.4}, "250 °C": {"prefactor_THz": 73.0, "log10_of_the_rate_per_second": {"r²SCAN": 5.8, "HSE06": 5.1, "DD-PBE0": 5.2, "HISS": 3.4, "HSE06, relaxed": 5.3}, "range_in_decades": 2.4}, "400 °C": {"prefactor_THz": 67.0, "log10_of_the_rate_per_second": {"r²SCAN": 7.6, "HSE06": 7.0, "DD-PBE0": 7.1, "HISS": 5.7, "HSE06, relaxed": 7.1}, "range_in_decades": 1.9}}, "notes": ["Much of the cell rearranges on the way, so its barrier and prefactor may depend strongly on the cell's size."]}, {"hop": "the spare oxide ion moves on", "the_spare's_place_moves,_whichever_O_takes_it,_by_Å": 3.64, "saddles_on_the_way": 4, "film's_change": {"furthest_move": "Zn by 1.95 Å", "move_over_0.5_Å": "5 Zn, 11 O and 4 In", "bonds_broken": "4 In–O and 6 Zn–O", "bonds_made": "6 In–O and 6 Zn–O"}, "saddle": {"its_unstable_mode_moves_most": "O", "moving_O's_metals": "Zn at 1.83 Å (3 O), In at 2.10 Å (5 O), Zn at 2.47 Å (5 O)", "atoms_within_3.5_Å_of_the_moving_O_xyz": "O 0.00 0.00 0.00; Zn 0.23 -1.01 -1.51; In 1.23 1.64 -0.47; Zn 2.14 -1.11 0.51; In -2.07 1.63 -0.99; O -0.28 2.02 -1.96; O 2.79 0.29 -0.77; O 1.67 1.93 1.62; O -1.58 -1.81 -1.86; O 1.25 -1.97 2.04; O -1.41 2.59 0.98; Zn -2.60 0.04 1.88; O -1.09 0.51 3.10; Zn 0.22 -0.83 3.27", "imaginary_wavenumber_cm⁻¹": 130}, "end": {"it_is": "an oxide ion", "its_anions": [{"atom": "O", "its_metals_(and_how_many_O_each_has)": "In at 2.13 Å (6 O), In at 2.14 Å (6 O), In at 2.16 Å (5 O)", "Bader_charge_e": -1.28}]}, "end_over_the_start_eV": {"r²SCAN": 0.76, "HSE06": 0.92, "DD-PBE0": 0.91, "HISS": 1.11, "HSE06, relaxed": 0.92}, "barrier_eV": {"r²SCAN": 0.93, "HSE06": 1.1, "DD-PBE0": 1.09, "HISS": 1.32, "HSE06, relaxed": 1.09}, "barrier's_range_across_methods": {"eV": 0.39, "percent_of_their_mean": 35}, "zero-point_change_eV": -0.06, "rates": {"100 °C": {"prefactor_THz": 200.0, "log10_of_the_rate_per_second": {"r²SCAN": 1.7, "HSE06": -0.5, "DD-PBE0": -0.4, "HISS": -3.5, "HSE06, relaxed": -0.4}, "range_in_decades": 5.2}, "250 °C": {"prefactor_THz": 170.0, "log10_of_the_rate_per_second": {"r²SCAN": 5.3, "HSE06": 3.7, "DD-PBE0": 3.7, "HISS": 1.5, "HSE06, relaxed": 3.7}, "range_in_decades": 3.7}, "400 °C": {"prefactor_THz": 160.0, "log10_of_the_rate_per_second": {"r²SCAN": 7.2, "HSE06": 6.0, "DD-PBE0": 6.0, "HISS": 4.3, "HSE06, relaxed": 6.0}, "range_in_decades": 2.9}}, "notes": ["Much of the cell rearranges on the way, so its barrier and prefactor may depend strongly on the cell's size."]}], "barriers_of_the_other_hops_that_were_found,_in_r²SCAN_at_the_lower_cutoff_eV": [0.98, 1.16, 1.51, 1.9], "notes": ["While its hops were searched, it settled 0.25 eV under the first search's lowest form, in r²SCAN, and they start from there.", "In r²SCAN, another charge's lowest form lies under the top of every hop that was found, so it may sooner change its charge. Doing so in place may take more."]}, {"charge": "0", "start": {"it_is": "a peroxide ion", "bonds": ["O–O at 1.478 Å"], "its_anions": [{"atom": "O", "its_metals_(and_how_many_O_each_has)": "In at 2.21 Å (6 O), In at 2.37 Å (6 O)", "Bader_charge_e": -0.7}, {"atom": "O", "its_metals_(and_how_many_O_each_has)": "In at 2.18 Å (5 O), In at 2.18 Å (5 O)", "Bader_charge_e": -0.73}]}, "other_charges'_lowest_forms,_with_electrons_at_the_conduction_edge": {"−1": {"away_Å": 4.3, "over_this_start,_with_that_move_but_no_barrier_eV": {"r²SCAN": -0.07, "HSE06": 0.2, "DD-PBE0": -0.07, "HISS": -0.09, "HSE06, relaxed": 0.04}}, "−2": {"away_Å": 4.3, "over_this_start,_with_that_move_but_no_barrier_eV": {"r²SCAN": -0.84, "HSE06": -1.16, "DD-PBE0": -1.73, "HISS": -2.13, "HSE06, relaxed": -1.22}}}, "search": "36 relaxations at neighbouring places, 25 NEBs and 28 saddles, some of which may be the same", "hops": [{"hop": "the O–O bond passes to another pair of O", "saddles_on_the_way": 2, "film's_change": {"furthest_move": "O by 3.06 Å", "move_over_0.5_Å": "4 O", "bonds_broken": "6 In–O", "bonds_made": "5 In–O and 3 Zn–O"}, "saddle": {"its_unstable_mode_moves_most": "O", "bonds": ["O–O at 1.854 Å", "O–O at 2.059 Å"], "its_anions": [{"atom": "O", "its_metals_(and_how_many_O_each_has)": "In at 2.11 Å (6 O), In at 2.24 Å (6 O), In at 2.29 Å (6 O)", "Bader_charge_e": -0.98}, {"atom": "O", "its_metals_(and_how_many_O_each_has)": "In at 2.16 Å (6 O), In at 2.22 Å (5 O), In at 2.26 Å (5 O)", "Bader_charge_e": -1.09}, {"atom": "O", "its_metals_(and_how_many_O_each_has)": "In at 2.17 Å (6 O), In at 2.34 Å (5 O), In at 2.54 Å (6 O)", "Bader_charge_e": -0.7}], "moving_O's_metals": "In at 2.17 Å (6 O), In at 2.34 Å (5 O), In at 2.54 Å (6 O)", "atoms_within_3.5_Å_of_the_moving_O_xyz": "O 0.00 0.00 0.00; O 0.98 1.47 0.56; O -1.16 -1.70 -0.13; In -1.21 1.48 1.04; In -0.45 0.82 -2.14; In 2.21 -0.10 1.24; O -1.48 2.06 -0.94; In 0.63 -2.29 -1.29; O 1.93 -1.94 0.27; O 0.50 -0.83 -2.73; O -1.59 -0.07 2.51; In -1.09 -2.16 2.09; O 1.39 -0.83 3.00", "imaginary_wavenumber_cm⁻¹": 299}, "end": {"it_is": "a peroxide ion", "bonds": ["O–O at 1.510 Å"], "its_anions": [{"atom": "O", "its_metals_(and_how_many_O_each_has)": "In at 2.17 Å (5 O), In at 2.30 Å (6 O), In at 2.32 Å (6 O)", "Bader_charge_e": -0.74}, {"atom": "O", "its_metals_(and_how_many_O_each_has)": "In at 2.20 Å (5 O), In at 2.22 Å (6 O)", "Bader_charge_e": -0.71}]}, "end_over_the_start_eV": {"r²SCAN": 0.59, "HSE06": 0.59, "DD-PBE0": 0.6, "HISS": 0.72, "HSE06, relaxed": 0.57}, "barrier_eV": {"r²SCAN": 1.41, "HSE06": 1.84, "DD-PBE0": 1.85, "HISS": 2.29, "HSE06, relaxed": 1.86}, "barrier's_range_across_methods": {"eV": 0.88, "percent_of_their_mean": 48}, "zero-point_change_eV": -0.09, "rates": {"100 °C": {"prefactor_THz": 330.0, "log10_of_the_rate_per_second": {"r²SCAN": -4.5, "HSE06": -10.4, "DD-PBE0": -10.5, "HISS": -16.4, "HSE06, relaxed": -10.7}, "range_in_decades": 11.9}, "250 °C": {"prefactor_THz": 230.0, "log10_of_the_rate_per_second": {"r²SCAN": 0.8, "HSE06": -3.4, "DD-PBE0": -3.5, "HISS": -7.7, "HSE06, relaxed": -3.6}, "range_in_decades": 8.5}, "400 °C": {"prefactor_THz": 200.0, "log10_of_the_rate_per_second": {"r²SCAN": 3.8, "HSE06": 0.5, "DD-PBE0": 0.4, "HISS": -2.8, "HSE06, relaxed": 0.3}, "range_in_decades": 6.6}}}], "barriers_of_the_other_hops_that_were_found,_in_r²SCAN_at_the_lower_cutoff_eV": [1.44, 1.48, 1.58, 1.62, 1.8, 1.95], "notes": ["In r²SCAN, HSE06, DD-PBE0, HISS and relaxed HSE06, another charge's lowest form lies under the top of every hop that was found, so it may sooner change its charge in a film that has free electrons. Doing so in place may take more."]}], "note_on_the_runs": "A run of rough relaxations has up to four, with the time of all and the steps of the longest.", "run_times": ["rough r²SCAN relaxations of a search, in our DFT code, 21 runs (169 atoms): 298 to 3,095 s each on 4 vCPUs (AMD EPYC, Intel Xeon).", "rough r²SCAN bands, with their saddles and descents, in our DFT code, 67 runs (169 atoms): 152 to 9,243 s each on 4 vCPUs (AMD EPYC, Intel Xeon).", "r²SCAN saddle search and single point, in our DFT code, 3 runs (169 atoms): 207 to 353 s each on 8 vCPUs (AMD EPYC, Intel Xeon).", "single points in HSE06, DD-PBE0, HISS, with the search for lower states, in our DFT code, 6 runs (169 atoms): 42 to 50 s each on one H100.", "HSE06 saddle search and single point, in our DFT code, 3 runs (169 atoms): 31 to 67 s each on one H100.", "r²SCAN relaxation and single point, in our DFT code, 3 runs (169 atoms): 170 to 304 s each on 8 vCPUs (AMD EPYC, Intel Xeon).", "HSE06 relaxation and single point, in our DFT code, 3 runs (169 atoms): 25 to 28 s each on one H100.", "the whole cell's rough r²SCAN force constants, by finite differences, in our DFT code, 6 runs (169 atoms): 180 to 226 s each on one H100.", "single points in r²SCAN, HSE06, DD-PBE0, HISS, with the search for lower states, in our DFT code, 2 runs (169 atoms): 40 to 55 s each on one H100."]}